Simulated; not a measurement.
{"series": "Pairs of a vacancy of O with a defect on a site of Y in bixbyite Y2O3, at the charge +2", "what_changes": "the partner", "about": "These values are gathered from the members' own records, and the series may have further members that aren't given here. A pair of members is compared in the methods that have both. The methods disagree on it if two put it in opposite orders, each by more than any stated margin, and it's otherwise too close to tell if one is within that margin. Signs are counted likewise. A percentage is null where the mean size is within the margin. Agreement between methods doesn't show that they're right.", "quantities": [{"quantity": "the relaxation volume with the Fermi level tied to the conduction band's edge, in Å³", "methods_and_checks": ["Plane-wave PAW DFT, from supercells' stresses, with each method on its own lattice. Against measurements, and as a share of their mean size, HSE06 missed the volumes of 12 dopants in Si, Ge, GaAs and diamond by 20% on average, the pressure shifts of 16 levels in Si, Ge, GaAs and InP by 19%, and the traceless dipoles of 6 defects in Si and diamond by 26%, with every clear sign right. Most of those levels' shifts are largely the band's own. No other host was checked, and so no oxide or nitride."], "members": [{"member": "Al on a site of Y", "HSE06": -2.7, "DD-r²SCAN": -3.1, "r²SCAN": -3.5}, {"member": "Si on a site of Y", "HSE06": -3.0, "DD-r²SCAN": -3.7, "r²SCAN": -4.1}], "agreement": {"margin": 0.7, "all methods": {"on_each_member's_sign": {"agree": 2, "disagree": 0}, "on_each_pair's_order": {"agree": 0, "disagree": 0, "too_close_to_tell": 1}}, "DD-r²SCAN against HSE06": {"on_each_member's_sign": {"agree": 2, "disagree": 0}, "on_each_pair's_order": {"agree": 0, "disagree": 0, "too_close_to_tell": 1}, "mean_difference": -0.55, "mean_absolute_difference_as_percent_of_the_mean_size": 19.3, "mean_absolute_difference_in_changes_between_members_as_percent_of_their_mean_size": null}, "r²SCAN against HSE06": {"on_each_member's_sign": {"agree": 2, "disagree": 0}, "on_each_pair's_order": {"agree": 0, "disagree": 0, "too_close_to_tell": 1}, "mean_difference": -0.95, "mean_absolute_difference_as_percent_of_the_mean_size": 33.3, "mean_absolute_difference_in_changes_between_members_as_percent_of_their_mean_size": null}}}]}